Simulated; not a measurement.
{"material": "P4/mmm TiAl(110) on R-3m KErS₂(0001)", "family": "metals on semiconductors and insulators", "design": {"substrate": "KErS2", "film": "TiAl", "fit": 1}, "method": "One abrupt interface between two stoichiometric slabs in vacuum, at 0 K, with the film strained to the substrate. Indices are on the axes of each space group's standard setting. Each crystal was relaxed beforehand in r²SCAN+rVV10 in VASP. The learned potential PET-MAD ranked its faces and endings, and with D3 chose the arrangement, and but for magnetic metals and some other magnets set the film's thinning and inner displacements and each slab's far face, which DFT holds as they are. r²SCAN+rVV10 in our DFT code (PAW, 480 eV, dipole correction) relaxed up to 6 Å on each side of the interface, and the same atoms of each slab alone, for up to three pairs of endings. The values are those of the pair with the highest work of separation less the cost of its two cuts, which is the potential's less what the bare slabs gain in DFT. Band edges are those of the unstrained bulk crystals in HSE06, plus any spin–orbit shift from r²SCAN in VASP, lined up by the atoms' potentials in each slab's middle, and followed to the interface along any field there.", "check_against_measurements": {"summary": "The barriers were compared with published measurements on 249 pairs, whatever face was measured and with a pair's two barriers related by its measured gap, and were 0.45 eV off for electrons and 0.53 for holes (root mean square), with the largest misses on wide gaps. Their differences between two substrates under one metal beat predicting none, though for electrons only narrowly without the gaps of over 5 eV, but those between two metals on one substrate didn't: they were 0.44 eV off against 0.38, though 70% of those measured at 0.2 eV or more had the right sign. The works were compared with those of 62 pairs, mostly from liquid drops on ceramics or glass and then raised by 28% (the median by which the solid metals' calculated surface energies exceed their liquids' measured surface tensions), and were 0.76 J/m² too high on average, most of all on nitrides, SiC and diamond, and their differences were worse than predicting none (1.04 against 0.54 J/m²). The dipole is unchecked. Where two metals' barriers were calculated to differ by 0.65 eV or more, the measured difference was typically a third of that, so a ranking of metals is the calculation's, and may not hold in real contacts. The 25 electron barriers that were calculated at 0.6 eV or less, with 1.5 eV or more for holes, were 0.5 eV too low on average. About a fifth of the library was added after this comparison: most of its magnets, ordered alloys and semimetals, every crystal of over 24 atoms, and those with Pr, Nd or a noble gas. Eleven electron barriers with those metals, seven of them Cr's, were then 0.77 eV off, or 0.43 without Cr on BN, which was 2.2 eV too low. Three more were stopped unfinished.", "properties": {"electron barrier": {"bar": "missed, with an error in a change of substrate of 0.63 eV, against a bar of 0.40 and 1.31 for predicting no change", "least_change_taken_as_resolved": "0.65 eV"}, "hole barrier": {"bar": "missed, with an error in a change of substrate of 0.80 eV, against a bar of 0.40 and 1.71 for predicting no change", "least_change_taken_as_resolved": "0.8 eV"}}, "failed": {"a barrier's change between two metals on one substrate": "an error of 0.44 eV, against a bar of 0.40 and 0.38 for predicting no change", "work of separation": "an error in a change of 1.04 J/m², against a bar of 0.45 and 0.54 for predicting no change"}}, "known_limit": "Against measurements of liquid metals on crystals with a gap, this method's works of separation did worse than predicting no change. They are those of ideal, clean faces, and can be many times the measured ones, above all on diamond, SiC and nitrides. Where our DFT code holds a lanthanide's 4f shell in the core, it uses pslibrary's PAW files with an added f projector. That projector was set by agreement with VASP, so a repeat in VASP isn't wholly independent.", "warnings": ["The 4f electrons of Er are held in the core, as for a trivalent atom, by pslibrary's PAW files with an added f projector that was set by agreement with VASP.", "Nothing tests how far the two crystals would react in time, or whether this interface could be grown. Other faces, endings or oxygen contents can give very different values."], "caution": "Some of these results are doubtful; see the notes after them.", "substrate": {"formula": "KErS2", "space_group": "R-3m", "lattice_lengths_A": [3.98, 3.98, 21.797], "face": "(0001)", "cells_in_the_ending": 2, "outer_planes_before_relaxing": "K, S₂ at 2.2 Å", "on_the_relaxed_bare_face": "each element's outermost atom lies at a depth of 0.0 Å for K, 1.8 Å for S and 3.3 Å for Er", "hse06_gap_eV": 3.2, "r2scan_rvv10_gap_without_spin_orbit_coupling_eV": 2.67, "spin_orbit_coupling_included": true, "bare_ionisation_energy_eV": 2.26, "bare_electron_affinity_eV": -0.94}, "film": {"formula": "TiAl", "space_group": "P4/mmm", "lattice_lengths_A": [2.806, 2.806, 4.061], "face": "(110)", "cells_in_the_ending": 1, "outer_planes_before_relaxing": "TiAl, TiAl at 2.0 Å", "on_the_relaxed_bare_face": "each element's outermost atom lies at a depth of 0.0 Å for Al and 0.0 Å for Ti", "note": "The lattice lengths are the unstrained crystal's, and the bare levels the strained film's.", "bare_work_function_eV": 4.17}, "fit": "5 cells of TiAl(110) on 6 of KErS₂(0001), with [1-10] along [11-20], in 82.3 Å² and 132 atoms; the film is strained by +1.8% and +0.3% in the plane and −0.9% along its normal", "values": {"electron_barrier_eV": 2.92, "hole_barrier_eV": 0.28, "work_of_separation_J_per_m2": 0.25, "shortest_distance_across_A": 3.62, "interface_dipole_eV": 2.19}, "standard_errors": {"electron_barrier_eV": 0.2, "hole_barrier_eV": 0.2, "interface_dipole_eV": 0.2}, "definitions": {"electron_barrier_eV": "The substrate's conduction edge less the Fermi level.", "hole_barrier_eV": "The Fermi level less the substrate's valence edge.", "work_of_separation_J_per_m2": "The energy to part the interface into two relaxed slabs, with the film still strained.", "shortest_distance_across_A": "The shortest distance between an atom of the substrate and one of the film.", "interface_dipole_eV": "How far joining raises the film's levels against the substrate's, from where a common vacuum level puts them.", "standard_errors": "Rough allowances for tied endings, a field in a slab, charge in r²SCAN's bands or a semimetal's gap on the k-mesh. They aren't statistical, and leave out the method's own error."}, "search": ["the learned potential PET-MAD, with D3's dispersion, relaxed 32 placings, and has a work of separation of 0.37 J/m² for this one", "KErS₂(0001) is made neutral by a partly filled outer plane, and ends, before relaxing and in 2 cells of its face, in K, S₂ at 2.2 Å", "TiAl ends, before relaxing and in one cell of its face, in TiAl, TiAl at 2.0 Å", "TiAl's (110) is (100) on the fcc-like axes that are often used for it", "the potential has no spin, and was given Y in place of Er"], "other_endings": [], "bonding": "shortest distance across 3.62 Å (Ti–K, the film's atom first); contacts within 1.17 times their covalent radii and 0.7 Å of both atoms' shortest: Ti–K 4.9 per nm² at 3.62–4.14 Å", "structure": {"cell_A": [[-1.99, 3.446, 0.0], [-17.908, -10.339, 0.0], [0.0, 0.0, 48.0]], "symbols": "K S S Er Er S S K K S S Er Er S S K K S S Er Er S S K K S S Er Er S S K K S S Er Er S S K K S S Er Er S S K K S S Er Er S S K K S S Er Er S S K K S S Er Er S S K Ti Al Ti Al Ti Al Ti Al Ti Al Ti Al Ti Al Ti Al Ti Al Ti Al Ti Al Ti Al Ti Al Ti Al Ti Al Ti Al Ti Al Ti Al Ti Al Ti Al Ti Al Ti Al Ti Al Ti Al Ti Al Ti Al Ti Al Ti Al Ti Al Ti Al", "substrate_atoms": 72, "positions_from_the_learned_potential_A": [[-4.0, -0.01, 6.72], [-5.97, -1.15, 8.62], [-1.99, -1.15, 8.58], [-1.98, 1.15, 10.08], [-4.0, -2.31, 10.12], [-3.97, 0.01, 11.61], [-5.98, -3.45, 11.61], [-1.99, -1.15, 13.74], [-5.97, -1.15, 13.74], [-3.98, -2.3, 15.91], [-1.99, 1.15, 15.91], [-5.97, -3.45, 17.38], [-3.98, 0.0, 17.38], [-1.99, -1.15, 18.85], [-5.97, -1.15, 18.85], [-1.99, 1.15, 21.01], [-3.98, -2.3, 21.01], [-3.99, -0.01, 23.08], [-5.96, -3.44, 23.08], [-5.99, -1.16, 24.65], [-3.97, 2.3, 24.62], [-2.01, 1.14, 26.09], [-3.98, -2.29, 26.1], [-4.01, -0.01, 28.1], [-9.97, -3.46, 6.72], [-11.94, -4.59, 8.62], [-7.96, -4.6, 8.58], [-7.95, -2.29, 10.08], [-9.97, -5.75, 10.12], [-9.94, -3.44, 11.61], [-11.95, -6.9, 11.61], [-7.96, -4.6, 13.74], [-11.94, -4.6, 13.74], [-9.95, -5.74, 15.91], [-7.96, -2.3, 15.91], [-11.94, -6.89, 17.38], [-9.95, -3.45, 17.38], [-7.96, -4.6, 18.85], [-11.94, -4.6, 18.85], [-7.96, -2.3, 21.01], [-9.95, -5.74, 21.01], [-9.97, -3.46, 23.09], [-13.91, -3.44, 23.1], [-11.95, -4.61, 24.68], [-9.93, -1.15, 24.62], [-7.96, -2.3, 26.08], [-11.92, -2.29, 26.13], [-9.89, -3.42, 28.11], [-15.94, -6.91, 6.72], [-17.91, -8.04, 8.62], [-13.93, -8.04, 8.58], [-13.92, -5.74, 10.08], [-15.94, -9.2, 10.12], [-15.91, -6.88, 11.61], [-0.01, -0.01, 11.61], [-13.93, -8.04, 13.74], [-17.91, -8.04, 13.74], [-15.92, -9.19, 15.91], [-13.93, -5.74, 15.91], [-17.91, -10.34, 17.38], [-15.92, -6.89, 17.38], [-13.93, -8.04, 18.85], [-17.91, -8.04, 18.85], [-13.93, -5.74, 21.01], [-15.92, -9.19, 21.01], [-15.93, -6.9, 23.1], [-19.88, -6.89, 23.1], [-17.93, -8.06, 24.67], [-15.9, -4.59, 24.62], [-13.94, -5.75, 26.09], [-15.91, -9.18, 26.12], [-15.9, -6.88, 28.11], [-11.41, -2.04, 41.27], [-8.62, -2.73, 41.28], [-10.41, -3.76, 39.32], [-9.62, -1.0, 39.36], [-11.4, -2.04, 37.38], [-8.62, -2.73, 37.38], [-10.41, -3.76, 35.44], [-9.61, -1.0, 35.44], [-11.41, -2.04, 33.52], [-8.62, -2.72, 33.47], [-10.42, -3.76, 31.61], [-9.63, -1.01, 31.54], [-7.83, 0.03, 41.27], [-5.04, -0.66, 41.28], [-6.83, -1.69, 39.32], [-6.03, 1.06, 39.36], [-7.82, 0.03, 37.38], [-5.04, -0.66, 37.38], [-6.83, -1.69, 35.44], [-6.04, 1.06, 35.44], [-7.83, 0.03, 33.49], [-5.05, -0.66, 33.47], [-6.83, -1.69, 31.53], [-6.03, 1.07, 31.54], [-4.24, 2.1, 41.27], [-1.46, 1.41, 41.28], [-3.25, 0.37, 39.32], [-2.45, 3.13, 39.36], [-4.24, 2.1, 37.38], [-1.46, 1.41, 37.38], [-3.25, 0.37, 35.45], [-2.45, 3.13, 35.44], [-4.25, 2.1, 33.52], [-1.46, 1.41, 33.48], [-3.24, 0.38, 31.61], [-2.46, 3.13, 31.55], [-18.57, -6.18, 41.27], [-15.79, -6.86, 41.28], [-17.57, -7.9, 39.32], [-16.78, -5.14, 39.36], [-18.57, -6.17, 37.38], [-15.78, -6.86, 37.38], [-17.57, -7.9, 35.44], [-16.78, -5.14, 35.44], [-18.57, -6.17, 33.5], [-15.78, -6.86, 33.46], [-17.59, -7.9, 31.56], [-16.78, -5.14, 31.54], [-14.99, -4.11, 41.27], [-12.21, -4.79, 41.28], [-13.99, -5.83, 39.32], [-13.2, -3.07, 39.36], [-14.98, -4.11, 37.38], [-12.2, -4.8, 37.38], [-13.99, -5.83, 35.44], [-13.2, -3.07, 35.44], [-14.99, -4.1, 33.5], [-12.21, -4.8, 33.47], [-13.99, -5.82, 31.55], [-13.19, -3.06, 31.54]], "relaxed_positions_A": [[-4.0, -0.01, 6.72], [-5.97, -1.15, 8.62], [-1.99, -1.15, 8.58], [-1.98, 1.15, 10.08], [-4.0, -2.31, 10.12], [-3.97, 0.01, 11.61], [-5.98, -3.45, 11.61], [-1.99, -1.15, 13.74], [-5.97, -1.15, 13.74], [-3.98, -2.3, 15.91], [-1.99, 1.15, 15.91], [-5.97, -3.45, 17.38], [-3.98, 0.0, 17.38], [-1.99, -1.15, 18.85], [-5.97, -1.15, 18.85], [-1.99, 1.15, 21.01], [-3.98, -2.3, 21.01], [-3.99, -0.0, 23.16], [-5.96, -3.44, 23.15], [-5.99, -1.16, 24.65], [-3.97, 2.31, 24.63], [-2.01, 1.14, 26.09], [-3.98, -2.3, 26.09], [-4.02, -0.02, 28.04], [-9.97, -3.46, 6.72], [-11.94, -4.59, 8.62], [-7.96, -4.6, 8.58], [-7.95, -2.29, 10.08], [-9.97, -5.75, 10.12], [-9.94, -3.44, 11.61], [-11.95, -6.9, 11.61], [-7.96, -4.6, 13.74], [-11.94, -4.6, 13.74], [-9.95, -5.74, 15.91], [-7.96, -2.3, 15.91], [-11.94, -6.89, 17.38], [-9.95, -3.45, 17.38], [-7.96, -4.6, 18.85], [-11.94, -4.6, 18.85], [-7.96, -2.3, 21.01], [-9.95, -5.74, 21.01], [-9.96, -3.45, 23.16], [-13.92, -3.44, 23.17], [-11.96, -4.6, 24.68], [-9.93, -1.14, 24.63], [-7.96, -2.3, 26.08], [-11.93, -2.29, 26.11], [-9.91, -3.42, 28.05], [-15.94, -6.91, 6.72], [-17.91, -8.04, 8.62], [-13.93, -8.04, 8.58], [-13.92, -5.74, 10.08], [-15.94, -9.2, 10.12], [-15.91, -6.88, 11.61], [-0.01, -0.01, 11.61], [-13.93, -8.04, 13.74], [-17.91, -8.04, 13.74], [-15.92, -9.19, 15.91], [-13.93, -5.74, 15.91], [-17.91, -10.34, 17.38], [-15.92, -6.89, 17.38], [-13.93, -8.04, 18.85], [-17.91, -8.04, 18.85], [-13.93, -5.74, 21.01], [-15.92, -9.19, 21.01], [-15.93, -6.9, 23.17], [-19.89, -6.89, 23.16], [-17.93, -8.05, 24.67], [-15.9, -4.59, 24.64], [-13.94, -5.75, 26.09], [-15.92, -9.19, 26.11], [-15.91, -6.89, 28.05], [-11.41, -2.04, 41.3], [-8.63, -2.72, 41.31], [-10.41, -3.76, 39.36], [-9.62, -1.0, 39.39], [-11.41, -2.04, 37.41], [-8.62, -2.73, 37.42], [-10.41, -3.76, 35.47], [-9.61, -1.0, 35.45], [-11.4, -2.03, 33.53], [-8.61, -2.72, 33.45], [-10.42, -3.76, 31.61], [-9.63, -1.01, 31.52], [-7.83, 0.03, 41.3], [-5.04, -0.66, 41.31], [-6.83, -1.69, 39.36], [-6.04, 1.07, 39.39], [-7.82, 0.03, 37.41], [-5.04, -0.66, 37.42], [-6.83, -1.69, 35.46], [-6.04, 1.06, 35.45], [-7.82, 0.03, 33.49], [-5.05, -0.66, 33.44], [-6.83, -1.69, 31.53], [-6.02, 1.07, 31.52], [-4.25, 2.1, 41.3], [-1.46, 1.41, 41.31], [-3.25, 0.38, 39.36], [-2.46, 3.13, 39.39], [-4.24, 2.1, 37.41], [-1.46, 1.41, 37.42], [-3.25, 0.37, 35.47], [-2.45, 3.14, 35.46], [-4.25, 2.1, 33.53], [-1.45, 1.41, 33.46], [-3.24, 0.38, 31.61], [-2.46, 3.13, 31.54], [-18.57, -6.17, 41.3], [-15.79, -6.86, 41.31], [-17.58, -7.9, 39.36], [-16.78, -5.14, 39.39], [-18.57, -6.17, 37.41], [-15.79, -6.86, 37.42], [-17.57, -7.89, 35.46], [-16.78, -5.14, 35.45], [-18.56, -6.17, 33.51], [-15.78, -6.86, 33.44], [-17.59, -7.9, 31.57], [-16.78, -5.14, 31.52], [-14.99, -4.11, 41.3], [-12.21, -4.79, 41.31], [-14.0, -5.83, 39.36], [-13.2, -3.07, 39.39], [-14.99, -4.1, 37.41], [-12.2, -4.79, 37.42], [-14.0, -5.83, 35.46], [-13.2, -3.07, 35.45], [-14.99, -4.11, 33.5], [-12.21, -4.8, 33.46], [-13.98, -5.82, 31.56], [-13.19, -3.06, 31.54]], "largest_force_eV_per_A": 0.01}, "notes_on_the_results": {"warnings": ["KErS₂'s bare levels, and so the dipole, are those of its partly filled plane, and may be far from a real surface's. So may the line-up, where the crystals hardly bond.", "The Fermi level has reached r²SCAN's own valence band, whose carriers hold it back, so the barriers are less sure. The edges are read just behind the relaxed atoms."]}, "run_times": ["structure search with the learned potential PET-MAD and D3 (132 atoms): 153 s on 16 vCPUs (Intel Xeon).", "r²SCAN+rVV10 potentials and edges of a bulk crystal in our DFT code (4 atoms): 4 s on 16 vCPUs (AMD EPYC).", "HSE06 band edges of a bulk crystal in our DFT code (4 atoms): 20 s on 16 vCPUs (AMD EPYC).", "r²SCAN+rVV10 relaxation of a slab in our DFT code, 3 runs (60 to 132 atoms): 59 to 523 s each on 16 vCPUs (AMD EPYC).", "r²SCAN+rVV10 single point of a slab in our DFT code, 3 runs (60 to 132 atoms): 38 to 317 s each on 16 vCPUs (AMD EPYC)."]}